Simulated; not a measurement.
{"material": "Cmcm YSi(001) on P-31m SrSb₂O₆(10-12)", "family": "metals on semiconductors and insulators", "design": {"substrate": "SrSb2O6", "film": "YSi", "fit": 1}, "method": "One abrupt interface between two stoichiometric slabs in vacuum, at 0 K, with the film strained to the substrate. Indices are on the axes of each space group's standard setting. Each crystal was relaxed beforehand in r²SCAN+rVV10 in VASP. The learned potential PET-MAD ranked its faces and endings, and with D3 chose the arrangement, and but for magnetic metals and some other magnets set the film's thinning and inner displacements and each slab's far face, which DFT holds as they are. r²SCAN+rVV10 in our DFT code (PAW, 480 eV, dipole correction) relaxed up to 6 Å on each side of the interface, and the same atoms of each slab alone, for up to three pairs of endings. The values are those of the pair with the highest work of separation less the cost of its two cuts, which is the potential's less what the bare slabs gain in DFT. Band edges are those of the unstrained bulk crystals in HSE06, plus any spin–orbit shift from r²SCAN in VASP, lined up by the atoms' potentials in each slab's middle, and followed to the interface along any field there.", "check_against_measurements": {"summary": "The barriers were compared with published measurements on 249 pairs, whatever face was measured and with a pair's two barriers related by its measured gap, and were 0.45 eV off for electrons and 0.53 for holes (root mean square), with the largest misses on wide gaps. Their differences between two substrates under one metal beat predicting none, though for electrons only narrowly without the gaps of over 5 eV, but those between two metals on one substrate didn't: they were 0.44 eV off against 0.38, though 70% of those measured at 0.2 eV or more had the right sign. The works were compared with those of 62 pairs, mostly from liquid drops on ceramics or glass and then raised by 28% (the median by which the solid metals' calculated surface energies exceed their liquids' measured surface tensions), and were 0.76 J/m² too high on average, most of all on nitrides, SiC and diamond, and their differences were worse than predicting none (1.04 against 0.54 J/m²). The dipole is unchecked. Where two metals' barriers were calculated to differ by 0.65 eV or more, the measured difference was typically a third of that, so a ranking of metals is the calculation's, and may not hold in real contacts. The 25 electron barriers that were calculated at 0.6 eV or less, with 1.5 eV or more for holes, were 0.5 eV too low on average. About a fifth of the library was added after this comparison: most of its magnets, ordered alloys and semimetals, every crystal of over 24 atoms, and those with Pr, Nd or a noble gas. Eleven electron barriers with those metals, seven of them Cr's, were then 0.77 eV off, or 0.43 without Cr on BN, which was 2.2 eV too low. Three more were stopped unfinished.", "properties": {"electron barrier": {"bar": "missed, with an error in a change of substrate of 0.63 eV, against a bar of 0.40 and 1.31 for predicting no change", "least_change_taken_as_resolved": "0.65 eV"}, "hole barrier": {"bar": "missed, with an error in a change of substrate of 0.80 eV, against a bar of 0.40 and 1.71 for predicting no change", "least_change_taken_as_resolved": "0.8 eV"}}, "failed": {"a barrier's change between two metals on one substrate": "an error of 0.44 eV, against a bar of 0.40 and 0.38 for predicting no change", "work of separation": "an error in a change of 1.04 J/m², against a bar of 0.45 and 0.54 for predicting no change"}}, "known_limit": "Against measurements of liquid metals on crystals with a gap, this method's works of separation did worse than predicting no change. They are those of ideal, clean faces, and can be many times the measured ones, above all on diamond, SiC and nitrides.", "warnings": ["Nothing tests how far the two crystals would react in time, or whether this interface could be grown. Other faces, endings or oxygen contents can give very different values."], "caution": "Some of these results are doubtful; see the notes after them.", "substrate": {"formula": "SrSb2O6", "space_group": "P-31m", "lattice_lengths_A": [5.286, 5.286, 5.347], "face": "(10-12)", "cells_in_the_ending": 1, "outer_planes_before_relaxing": "SbO, O at 0.5 Å, SrO₂ at 1.0 Å, SbO at 1.6 Å", "on_the_relaxed_bare_face": "each element's outermost atom lies at a depth of 0.0 Å for O, 0.7 Å for Sb and 1.1 Å for Sr", "hse06_gap_eV": 4.86, "r2scan_rvv10_gap_without_spin_orbit_coupling_eV": 3.7, "spin_orbit_coupling_included": true, "bare_ionisation_energy_eV": 8.8, "bare_electron_affinity_eV": 3.95}, "film": {"formula": "YSi", "space_group": "Cmcm", "lattice_lengths_A": [4.276, 10.526, 3.837], "face": "(001)", "cells_in_the_ending": 1, "outer_planes_before_relaxing": "YSi, YSi at 1.9 Å", "on_the_relaxed_bare_face": "each element's outermost atom lies at a depth of 0.0 Å for Si and 0.0 Å for Y", "note": "The lattice lengths are the unstrained crystal's, and the bare levels the strained film's.", "bare_work_function_eV": 3.2}, "fit": "5 cells of YSi(001) on 2 of SrSb₂O₆(10-12), with [010] along [1-210], in 112.1 Å² and 204 atoms; the film is strained by +0.4% and −0.8% in the plane and +0.4% along its normal", "values": {"electron_barrier_eV": 0.22, "hole_barrier_eV": 4.64, "work_of_separation_J_per_m2": 2.15, "shortest_distance_across_A": 1.74, "interface_dipole_eV": -0.96}, "standard_errors": {"electron_barrier_eV": 0.2, "hole_barrier_eV": 0.2, "interface_dipole_eV": 0.2}, "definitions": {"electron_barrier_eV": "The substrate's conduction edge less the Fermi level.", "hole_barrier_eV": "The Fermi level less the substrate's valence edge.", "work_of_separation_J_per_m2": "The energy to part the interface into two relaxed slabs, with the film still strained.", "shortest_distance_across_A": "The shortest distance between an atom of the substrate and one of the film.", "interface_dipole_eV": "How far joining raises the film's levels against the substrate's, from where a common vacuum level puts them.", "standard_errors": "Rough allowances for tied endings, a field in a slab, charge in r²SCAN's bands or a semimetal's gap on the k-mesh. They aren't statistical, and leave out the method's own error."}, "search": ["the learned potential PET-MAD, with D3's dispersion, relaxed 32 placings, and has a work of separation of 2.38 J/m² for this one", "SrSb₂O₆ ends, before relaxing and in one cell of its face, in SbO, O at 0.5 Å, SrO₂ at 1.0 Å, SbO at 1.6 Å", "YSi ends, before relaxing and in one cell of its face, in YSi, YSi at 1.9 Å"], "other_endings": [], "bonding": "shortest distance across 1.74 Å (Si–O, the film's atom first); contacts within 1.17 times their covalent radii and 0.7 Å of both atoms' shortest: Si–O 0.9 per nm² at 1.74 Å, Y–O 8.9 per nm² at 2.10–2.90 Å, Si–Sb 1.8 per nm² at 2.53–2.85 Å, Si–Sr 1.8 per nm² at 3.10–3.24 Å, Y–Sb 0.9 per nm² at 3.26 Å", "structure": {"cell_A": [[-10.572, 0.0, 0.0], [-5.286, -10.603, 0.0], [0.0, 0.0, 43.2]], "symbols": "O Sb O O Sr O O Sb O O Sb O O Sr O O Sb O O Sb O O Sr O O Sb O O Sb O O Sr O O Sb O O Sb O O Sr O O Sb O O Sb O O Sr O O Sb O O Sb O O Sr O O Sb O O Sb O O Sr O O Sb O O Sb O O Sr O O Sb O O Sb O O Sr O O Sb O O Sb O O Sr O O Sb O O Sb O O Sr O O Sb O O Sb O O Sr O O Sb O O Sb O O Sr O O Sb O O Sb O O Sr O O Sb O O Sb O O Sr O O Sb O Y Si Y Si Y Si Y Si Y Si Y Si Y Si Y Si Y Si Y Si Y Si Y Si Y Si Y Si Y Si Y Si Y Si Y Si Y Si Y Si Y Si Y Si Y Si Y Si Y Si Y Si Y Si Y Si Y Si Y Si", "substrate_atoms": 144, "positions_from_the_learned_potential_A": [[-7.39, -0.89, 6.87], [-7.66, -2.71, 7.53], [-8.55, -4.19, 6.86], [-9.56, -9.66, 7.67], [-7.97, -6.31, 7.98], [-6.09, -3.41, 8.2], [-6.96, -8.7, 8.23], [-7.96, -10.44, 8.5], [-8.58, -1.74, 8.97], [-9.97, -7.18, 9.13], [-10.58, -9.11, 9.27], [-6.3, -0.2, 9.56], [-6.96, -5.78, 10.1], [-10.59, -2.44, 10.23], [-8.93, -9.81, 10.17], [-9.57, -4.8, 10.63], [-5.29, -6.5, 10.92], [-5.95, -8.37, 11.03], [-7.28, -3.31, 11.54], [-7.94, -5.18, 11.72], [-8.94, -6.9, 11.98], [-9.58, -1.81, 12.39], [-7.93, -9.16, 12.48], [-6.28, -5.91, 12.57], [-6.93, -0.84, 12.96], [-7.93, -2.54, 13.25], [-8.58, -4.42, 13.44], [-9.92, -9.95, 13.83], [-10.57, -1.23, 14.02], [-6.28, -2.93, 14.31], [-6.93, -8.46, 14.7], [-10.57, -5.21, 14.79], [-8.93, -1.96, 14.88], [-9.58, -7.49, 15.27], [-5.29, -9.19, 15.56], [-5.94, -0.47, 15.75], [-7.28, -6.0, 16.14], [-7.93, -7.88, 16.33], [-8.93, -9.58, 16.62], [-9.58, -4.51, 17.01], [-7.93, -1.26, 17.1], [-6.28, -8.61, 17.18], [-6.93, -3.54, 17.58], [-7.93, -5.24, 17.87], [-8.58, -7.12, 18.05], [-9.92, -2.05, 18.45], [-10.57, -3.92, 18.64], [-6.28, -5.63, 18.92], [-6.93, -0.56, 19.32], [-10.57, -7.91, 19.41], [-8.91, -4.62, 19.52], [-9.59, -10.16, 19.94], [-5.28, -1.29, 20.15], [-5.91, -3.16, 20.39], [-7.21, -8.69, 20.84], [-7.93, -10.56, 20.94], [-8.96, -1.65, 21.32], [-9.52, -7.26, 21.62], [-7.81, -3.92, 21.74], [-6.31, -0.74, 21.79], [-6.91, -6.21, 22.43], [-7.9, -7.94, 22.52], [-8.56, -9.81, 22.72], [-9.97, -4.74, 22.74], [-10.61, -6.55, 23.11], [-6.36, -8.36, 23.77], [-6.72, -3.29, 24.25], [-5.32, -0.03, 23.84], [-8.97, -7.32, 24.16], [-8.61, -0.94, 25.33], [-4.95, -3.55, 25.08], [-6.25, -6.22, 25.3], [-2.1, -0.89, 6.87], [-2.37, -2.71, 7.53], [-3.27, -4.19, 6.86], [-14.85, -9.66, 7.67], [-13.26, -6.31, 7.98], [-11.37, -3.41, 8.2], [-12.25, -8.7, 8.23], [-13.25, -10.44, 8.5], [-3.29, -1.74, 8.97], [-4.68, -7.18, 9.13], [-5.29, -9.11, 9.27], [-1.02, -0.2, 9.56], [-12.25, -5.78, 10.1], [-5.3, -2.44, 10.23], [-14.22, -9.81, 10.17], [-4.28, -4.8, 10.63], [-10.58, -6.5, 10.92], [-11.24, -8.37, 11.03], [-1.99, -3.31, 11.54], [-2.65, -5.18, 11.72], [-3.65, -6.9, 11.98], [-4.29, -1.81, 12.39], [-13.22, -9.16, 12.48], [-11.57, -5.91, 12.57], [-1.65, -0.84, 12.96], [-2.64, -2.54, 13.25], [-3.29, -4.42, 13.44], [-15.21, -9.95, 13.83], [-5.29, -1.23, 14.02], [-11.57, -2.93, 14.31], [-12.22, -8.46, 14.7], [-5.29, -5.21, 14.79], [-3.64, -1.96, 14.88], [-4.29, -7.49, 15.27], [-10.57, -9.19, 15.56], [-0.65, -0.47, 15.75], [-12.56, -6.0, 16.14], [-13.22, -7.88, 16.33], [-14.21, -9.58, 16.62], [-4.29, -4.51, 17.01], [-2.64, -1.26, 17.1], [-11.57, -8.61, 17.18], [-12.22, -3.54, 17.58], [-2.64, -5.24, 17.87], [-13.87, -7.12, 18.05], [-4.64, -2.05, 18.45], [-5.29, -3.92, 18.64], [-11.57, -5.63, 18.92], [-1.65, -0.56, 19.32], [-5.29, -7.91, 19.41], [-3.63, -4.63, 19.52], [-14.88, -10.18, 19.93], [-10.58, -1.3, 20.16], [-11.26, -3.15, 20.37], [-12.62, -8.69, 20.77], [-13.22, -10.57, 20.94], [-3.65, -1.65, 21.25], [-4.4, -7.26, 21.85], [-2.66, -3.9, 21.74], [-1.01, -0.7, 21.78], [-12.27, -6.26, 22.05], [-13.24, -7.93, 22.51], [-13.79, -9.82, 22.74], [-4.49, -4.81, 23.46], [-5.28, -6.61, 23.52], [-11.53, -8.28, 23.49], [-1.25, -2.47, 24.12], [-10.47, -0.17, 23.81], [-14.11, -7.33, 24.32], [-3.95, -1.96, 24.44], [-10.42, -3.75, 24.53], [-11.51, -5.53, 24.58], [-10.36, -5.85, 36.32], [-7.11, -5.85, 36.34], [-7.98, -3.73, 34.42], [-10.98, -3.73, 34.41], [-10.27, -5.86, 32.48], [-7.25, -5.85, 32.47], [-7.96, -3.74, 30.52], [-11.01, -3.74, 30.54], [-10.2, -5.94, 28.65], [-7.17, -5.86, 28.51], [-7.95, -2.82, 25.97], [-10.86, -3.76, 27.08], [-5.07, -3.73, 36.32], [-12.4, -3.73, 36.34], [-2.69, -1.61, 34.42], [-5.69, -1.61, 34.41], [-4.99, -3.74, 32.48], [-1.97, -3.73, 32.47], [-2.7, -1.63, 30.58], [-5.69, -1.62, 30.56], [-4.97, -3.7, 28.44], [-2.04, -3.76, 28.62], [-2.36, -1.88, 26.0], [-5.63, -1.4, 26.87], [-10.36, -1.61, 36.32], [-7.11, -1.61, 36.34], [-13.27, -10.1, 34.42], [-5.69, -10.09, 34.41], [-10.27, -1.61, 32.48], [-7.25, -1.61, 32.47], [-13.26, -10.08, 30.58], [-5.7, -10.1, 30.61], [-10.29, -1.53, 28.67], [-7.22, -1.55, 28.66], [-13.21, -10.07, 26.63], [-5.96, -10.09, 26.78], [-10.36, -10.1, 36.32], [-7.11, -10.09, 36.34], [-7.98, -7.98, 34.42], [-10.98, -7.97, 34.41], [-10.27, -10.1, 32.48], [-7.25, -10.09, 32.47], [-7.96, -7.95, 30.59], [-10.98, -7.97, 30.6], [-10.19, -10.04, 28.67], [-7.26, -10.09, 28.72], [-7.72, -7.81, 26.08], [-10.97, -8.04, 26.79], [-5.07, -7.97, 36.32], [-12.4, -7.97, 36.34], [-13.27, -5.85, 34.42], [-5.69, -5.85, 34.41], [-4.99, -7.98, 32.48], [-12.54, -7.97, 32.47], [-13.26, -5.86, 30.56], [-5.68, -5.86, 30.47], [-4.95, -8.09, 28.67], [-12.48, -7.96, 28.65], [-12.95, -6.07, 26.22], [-5.44, -6.08, 26.83]], "relaxed_positions_A": [[-7.39, -0.89, 6.87], [-7.66, -2.71, 7.53], [-8.55, -4.19, 6.86], [-9.56, -9.66, 7.67], [-7.97, -6.31, 7.98], [-6.09, -3.41, 8.2], [-6.96, -8.7, 8.23], [-7.96, -10.44, 8.5], [-8.58, -1.74, 8.97], [-9.97, -7.18, 9.13], [-10.58, -9.11, 9.27], [-6.3, -0.2, 9.56], [-6.96, -5.78, 10.1], [-10.59, -2.44, 10.23], [-8.93, -9.81, 10.17], [-9.57, -4.8, 10.63], [-5.29, -6.5, 10.92], [-5.95, -8.37, 11.03], [-7.28, -3.31, 11.54], [-7.94, -5.18, 11.72], [-8.94, -6.9, 11.98], [-9.58, -1.81, 12.39], [-7.93, -9.16, 12.48], [-6.28, -5.91, 12.57], [-6.93, -0.84, 12.96], [-7.93, -2.54, 13.25], [-8.58, -4.42, 13.44], [-9.92, -9.95, 13.83], [-10.57, -1.23, 14.02], [-6.28, -2.93, 14.31], [-6.93, -8.46, 14.7], [-10.57, -5.21, 14.79], [-8.93, -1.96, 14.88], [-9.58, -7.49, 15.27], [-5.29, -9.19, 15.56], [-5.94, -0.47, 15.75], [-7.28, -6.0, 16.14], [-7.93, -7.88, 16.33], [-8.93, -9.58, 16.62], [-9.58, -4.51, 17.01], [-7.93, -1.26, 17.1], [-6.28, -8.61, 17.18], [-6.93, -3.54, 17.58], [-7.93, -5.24, 17.87], [-8.58, -7.12, 18.05], [-9.92, -2.05, 18.45], [-10.57, -3.92, 18.64], [-6.28, -5.63, 18.92], [-6.93, -0.56, 19.32], [-10.57, -7.91, 19.41], [-8.91, -4.62, 19.5], [-9.58, -10.17, 19.9], [-5.28, -1.29, 20.16], [-5.92, -3.16, 20.37], [-7.23, -8.7, 20.8], [-7.93, -10.57, 20.93], [-8.96, -1.65, 21.31], [-9.5, -7.29, 21.57], [-7.77, -3.91, 21.87], [-6.31, -0.73, 21.78], [-6.9, -6.22, 22.38], [-7.9, -7.94, 22.5], [-8.57, -9.82, 22.69], [-9.95, -4.77, 22.68], [-10.6, -6.56, 23.04], [-6.33, -8.39, 23.67], [-6.73, -3.36, 24.24], [-5.33, -0.04, 23.89], [-8.97, -7.34, 24.11], [-8.59, -0.9, 25.25], [-4.97, -3.56, 25.13], [-6.28, -6.3, 25.26], [-2.1, -0.89, 6.87], [-2.37, -2.71, 7.53], [-3.27, -4.19, 6.86], [-14.85, -9.66, 7.67], [-13.26, -6.31, 7.98], [-11.37, -3.41, 8.2], [-12.25, -8.7, 8.23], [-13.25, -10.44, 8.5], [-3.29, -1.74, 8.97], [-4.68, -7.18, 9.13], [-5.29, -9.11, 9.27], [-1.02, -0.2, 9.56], [-12.25, -5.78, 10.1], [-5.3, -2.44, 10.23], [-14.22, -9.81, 10.17], [-4.28, -4.8, 10.63], [-10.58, -6.5, 10.92], [-11.24, -8.37, 11.03], [-1.99, -3.31, 11.54], [-2.65, -5.18, 11.72], [-3.65, -6.9, 11.98], [-4.29, -1.81, 12.39], [-13.22, -9.16, 12.48], [-11.57, -5.91, 12.57], [-1.65, -0.84, 12.96], [-2.64, -2.54, 13.25], [-3.29, -4.42, 13.44], [-15.21, -9.95, 13.83], [-5.29, -1.23, 14.02], [-11.57, -2.93, 14.31], [-12.22, -8.46, 14.7], [-5.29, -5.21, 14.79], [-3.64, -1.96, 14.88], [-4.29, -7.49, 15.27], [-10.57, -9.19, 15.56], [-0.65, -0.47, 15.75], [-12.56, -6.0, 16.14], [-13.22, -7.88, 16.33], [-14.21, -9.58, 16.62], [-4.29, -4.51, 17.01], [-2.64, -1.26, 17.1], [-11.57, -8.61, 17.18], [-12.22, -3.54, 17.58], [-2.64, -5.24, 17.87], [-13.87, -7.12, 18.05], [-4.64, -2.05, 18.45], [-5.29, -3.92, 18.64], [-11.57, -5.63, 18.92], [-1.65, -0.56, 19.32], [-5.29, -7.91, 19.41], [-3.64, -4.64, 19.5], [-14.88, -10.2, 19.89], [-10.58, -1.31, 20.16], [-11.27, -3.15, 20.34], [-12.65, -8.69, 20.71], [-13.23, -10.57, 20.93], [-3.65, -1.66, 21.22], [-4.4, -7.25, 21.8], [-2.61, -3.84, 21.93], [-1.02, -0.7, 21.76], [-12.27, -6.27, 21.96], [-13.24, -7.91, 22.47], [-13.81, -9.8, 22.69], [-4.51, -4.85, 23.48], [-5.29, -6.64, 23.5], [-11.53, -8.29, 23.39], [-1.27, -2.51, 24.0], [-10.46, -0.19, 23.82], [-14.12, -7.36, 24.27], [-3.96, -2.05, 24.34], [-10.47, -3.79, 24.55], [-11.56, -5.55, 24.48], [-10.38, -5.85, 36.34], [-7.13, -5.85, 36.35], [-8.0, -3.73, 34.44], [-11.0, -3.72, 34.42], [-10.29, -5.85, 32.49], [-7.27, -5.84, 32.48], [-7.94, -3.73, 30.51], [-10.98, -3.73, 30.55], [-10.19, -5.93, 28.64], [-7.17, -5.87, 28.48], [-7.96, -2.78, 25.94], [-10.82, -3.73, 27.06], [-5.09, -3.73, 36.34], [-12.42, -3.73, 36.35], [-2.72, -1.61, 34.44], [-5.71, -1.6, 34.42], [-5.01, -3.73, 32.49], [-1.99, -3.72, 32.48], [-2.7, -1.62, 30.57], [-5.67, -1.61, 30.56], [-4.95, -3.71, 28.39], [-2.01, -3.75, 28.59], [-2.36, -1.92, 25.92], [-5.63, -1.37, 26.83], [-10.38, -1.61, 36.34], [-7.13, -1.6, 36.35], [-13.29, -10.09, 34.44], [-5.71, -10.09, 34.42], [-10.29, -1.61, 32.49], [-7.27, -1.6, 32.48], [-13.25, -10.08, 30.57], [-5.69, -10.08, 30.6], [-10.28, -1.51, 28.67], [-7.2, -1.55, 28.63], [-13.25, -10.03, 26.61], [-5.99, -10.09, 26.73], [-10.38, -10.09, 36.34], [-7.13, -10.09, 36.35], [-8.0, -7.97, 34.44], [-11.0, -7.97, 34.42], [-10.29, -10.09, 32.49], [-7.27, -10.09, 32.48], [-7.96, -7.94, 30.58], [-10.96, -7.97, 30.6], [-10.17, -10.03, 28.67], [-7.25, -10.07, 28.68], [-7.82, -7.83, 26.1], [-10.98, -8.04, 26.74], [-5.09, -7.97, 36.34], [-12.42, -7.97, 36.35], [-13.29, -5.85, 34.44], [-5.71, -5.84, 34.42], [-5.01, -7.97, 32.49], [-12.56, -7.96, 32.48], [-13.25, -5.84, 30.53], [-5.65, -5.86, 30.47], [-4.94, -8.08, 28.65], [-12.45, -7.96, 28.63], [-12.95, -6.06, 26.18], [-5.46, -6.08, 26.78]], "largest_force_eV_per_A": 0.049}, "notes_on_the_results": {"warnings": ["The Fermi level has reached r²SCAN's own conduction band, whose carriers hold it back, so the barriers are less sure. The edges are read just behind the relaxed atoms.", "The joined cell has rearranged, moving an atom of O in SrSb₂O₆ by 1.9 Å and an atom of Y in YSi by 1.2 Å, and another search could end elsewhere.", "The crystals have begun to react or mix, and the values include that. These atoms have lost at least half of their shortest bonds to their own crystal, and are bonded to the other: 1 O of SrSb₂O₆ (from Sb to Y) and 1 O of SrSb₂O₆ (from Sb to Si)."]}, "run_times": ["structure search with the learned potential PET-MAD and D3 (204 atoms): 954 s on 16 vCPUs (AMD EPYC).", "r²SCAN+rVV10 potentials and edges of a bulk crystal in our DFT code (9 atoms): 5 s on 16 vCPUs (AMD EPYC).", "HSE06 band edges of a bulk crystal in our DFT code (9 atoms): 9 s on 16 vCPUs (AMD EPYC).", "r²SCAN+rVV10 relaxation of a slab in our DFT code, 3 runs (60 to 204 atoms): 62 to 461 s each on 16 vCPUs (Intel Xeon).", "r²SCAN+rVV10 single point of a slab in our DFT code (204 atoms): 271 s on 60 vCPUs (Intel Xeon).", "r²SCAN+rVV10 single point of a slab in our DFT code, 2 runs (60 to 144 atoms): 81 to 254 s each on 16 vCPUs (Intel Xeon)."]}